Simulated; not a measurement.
{"series": "Competing phases: perovskite ATiO₃ with 4 Y for A and 4 Al for Ti in 8 formula units, with its cations in a quasi-random order, stress-free", "what_changes": "A", "about": "These values are gathered from the members' own records, and the series may have further members that aren't given here. A pair of members is compared in the methods that have both. The methods disagree on it if two put it in opposite orders, each by more than any stated margin, and it's otherwise too close to tell if one is within that margin. Signs are counted likewise. A percentage is null where the mean size is within the margin. Agreement between methods doesn't show that they're right.", "quantities": [{"quantity": "its energy over the compounds into which it could split, in meV per formula unit", "methods_and_checks": ["DFT in VASP at 0 K, in small ordered cells, from structures that the learned potential PET-MAD proposed. Each functional has its own relaxations, but for HSE06, which is on the r²SCAN+rVV10 structures. For such cells it has no check against measurements. A doped cell is one arrangement in one shape of cell, either of which can decide the sign of a change."], "members": [{"member": "Ba", "note": "As the cell repeats, its added Y and Al atoms form an endless network of sites under 4 Å apart.", "r²SCAN+rVV10": 467.0, "PBEsol": 416.3, "LDA": 424.1, "HSE06": 457.9}, {"member": "Ca", "note": "As the cell repeats, its added Y and Al atoms form an endless network of sites under 4 Å apart. ", "r²SCAN+rVV10": 69.1, "PBEsol": 58.4, "LDA": 55.2, "HSE06": 71.0}, {"member": "Sr", "note": "As the cell repeats, its added Y and Al atoms form an endless network of sites under 4 Å apart.", "r²SCAN+rVV10": 219.6, "PBEsol": 200.7, "LDA": 192.1, "HSE06": 233.4}], "agreement": {"margin": 1.5, "all methods": {"on_each_member's_sign": {"agree": 3, "disagree": 0}, "on_each_pair's_order": {"agree": 3, "disagree": 0}}, "PBEsol against r²SCAN+rVV10": {"on_each_member's_sign": {"agree": 3, "disagree": 0}, "on_each_pair's_order": {"agree": 3, "disagree": 0}, "mean_difference": -26.8, "mean_absolute_difference_as_percent_of_the_mean_size": 10.6, "mean_absolute_difference_in_changes_between_members_as_percent_of_their_mean_size": 10.1}, "LDA against r²SCAN+rVV10": {"on_each_member's_sign": {"agree": 3, "disagree": 0}, "on_each_pair's_order": {"agree": 3, "disagree": 0}, "mean_difference": -28.1, "mean_absolute_difference_as_percent_of_the_mean_size": 11.2, "mean_absolute_difference_in_changes_between_members_as_percent_of_their_mean_size": 7.3}, "HSE06 against r²SCAN+rVV10": {"on_each_member's_sign": {"agree": 3, "disagree": 0}, "on_each_pair's_order": {"agree": 3, "disagree": 0}, "mean_difference": 2.2, "mean_absolute_difference_as_percent_of_the_mean_size": 3.3, "mean_absolute_difference_in_changes_between_members_as_percent_of_their_mean_size": 5.8}}}]}